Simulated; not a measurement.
{"formula": "Ta9O21(AsO4)", "space_group": "I-4", "property": "band gap", "method": {"name": "HSE06, without phonons or spin–orbit coupling, but for the values that name the coupling", "program": "dft"}, "notes": ["HSE06's band edges were sought on its k-mesh, at points where the ground state's bands lie at or near their edges, and where its own levels pointed to a narrower gap. So a place that symmetry doesn't fix is usually taken from those bands, and is only rough.", "The change that spin–orbit coupling makes to the gap is from HSE06 made self-consistent with it.", "Coordinates of k are in the reciprocal axes of the conventional cell."], "values": {"band_gap_eV": 4.37, "gap_type": "indirect", "valence_top_at": "zone-boundary point k = (0.5, 0.5, 0.5)", "conduction_bottom_at": "near k = (1, 0, 0.26)", "least_direct_gap_eV": 4.4, "least_direct_gap_at": "near k = (1, 0, 0.24)", "band_gap_with_spin_orbit_eV": 4.35, "gap_type_with_spin_orbit": "indirect, but nearly direct", "least_direct_gap_with_spin_orbit_eV": 4.37}, "structure": {"cell": {"a": 15.696, "c": 3.829}, "sites": [["Ta", "2a", 0, 0, 0], ["Ta", "8g", 0.1043, 0.22, 0.9957], ["Ta", "8g", 0.1174, 0.6752, 0.9991], ["As", "2c", 0, 0.5, 0.25], ["O", "2b", 0, 0, 0.5], ["O", "8g", 0.0106, 0.7205, 0.9954], ["O", "8g", 0.052, 0.1159, 0.9986], ["O", "8g", 0.0536, 0.427, 0.4857], ["O", "8g", 0.1133, 0.2524, 0.4947], ["O", "8g", 0.1468, 0.6579, 0.5061], ["O", "8g", 0.1758, 0.7825, 0.0113]], "relaxed_in": "r²SCAN", "starting_structure": "a guess, made by putting other elements into another crystal's structure, and relaxing or resizing it with learned potentials"}, "ground_state": {"method": "r²SCAN", "program": "dft", "energy_above_hull_meV_per_atom": 0, "band_gap_eV": 3.32, "band_gap_with_spin_orbit_eV": 3.29, "magnetic_order": "none"}, "notes_on_the_results": {"on_the_method": {"known_error": "In our tests on 35 oxides of early transition metals to which it gave over 4 eV, HSE06's gap was always wider than the measured one, mostly an edge of absorption, by 1.0 eV on average."}}, "run_times": {"this_property": ["HSE06 single point with band energies, 2 runs (35 atoms, 24 k-points): 81 s (bands at 3 k-points) and 82 s (bands at 6 k-points) on 16 vCPUs (AMD EPYC).", "HSE06+SOC single point with band energies (35 atoms, 24 k-points, bands at 3 k-points): 8.4 min on 32 vCPUs (AMD EPYC).", "Together these used 5.2 vCPU-hours."]}}